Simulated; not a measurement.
{"material": "I4/mcm TiSb₂(101) on Im-3 CoSb₃(110)", "family": "metals on semiconductors and insulators", "design": {"substrate": "CoSb3", "film": "TiSb2", "fit": 1}, "method": "One abrupt interface between two stoichiometric slabs in vacuum, at 0 K, with the film strained to the substrate. Indices are on the axes of each space group's standard setting. Each crystal was relaxed beforehand in r²SCAN+rVV10 in VASP. The learned potential PET-MAD ranked its faces and endings, and with D3 chose the arrangement, and but for magnetic metals and some other magnets set the film's thinning and inner displacements and each slab's far face, which DFT holds as they are. r²SCAN+rVV10 in our DFT code (PAW, 480 eV, dipole correction) relaxed up to 6 Å on each side of the interface, and the same atoms of each slab alone, for up to three pairs of endings. The values are those of the pair with the highest work of separation less the cost of its two cuts, which is the potential's less what the bare slabs gain in DFT. That pair's bare substrate is then looked up in a table, made once beforehand, of the slabs that this library's calculations relaxed for the same cut of that face. The lowest in the same cell and on the same k-mesh is taken, unless one on another mesh, or in a smaller cell that tiles this one, is clearly lower. Any with more paired anions is passed over. The table's slab is run as it stands, in this cell and on this k-mesh, and here it's 0.37 J/m² lower than the search's own. So the work of separation, the substrate's bare levels and the dipole are that slab's. The bare film is the search's own, and may not be its lowest. The field that carries the joined cell's band edges to the interface is still fitted with the search's own slab. Band edges are those of the unstrained bulk crystals in HSE06, plus any spin–orbit shift, lined up by the atoms' potentials in each slab's middle, and followed to the interface along any field there. The spin–orbit shifts of CoSb₃ are from r²SCAN in VASP.", "check_against_measurements": {"summary": "The barriers were compared with published measurements on 249 pairs, whatever face was measured and with a pair's two barriers related by its measured gap, and were 0.45 eV off for electrons and 0.53 for holes (root mean square), with the largest misses on wide gaps. Their differences between two substrates under one metal beat predicting none, though for electrons only narrowly without the gaps of over 5 eV, but those between two metals on one substrate didn't: they were 0.44 eV off against 0.38, though 70% of those measured at 0.2 eV or more had the right sign. The works were compared with those of 62 pairs, mostly from liquid drops on ceramics or glass and then raised by 28% (the median by which the solid metals' calculated surface energies exceed their liquids' measured surface tensions), and were 0.76 J/m² too high on average, most of all on nitrides, SiC and diamond, and their differences were worse than predicting none (1.04 against 0.54 J/m²). The dipole is unchecked. Where two metals' barriers were calculated to differ by 0.65 eV or more, the measured difference was typically a third of that, so a ranking of metals is the calculation's, and may not hold in real contacts. The 25 electron barriers that were calculated at 0.6 eV or less, with 1.5 eV or more for holes, were 0.5 eV too low on average. About a fifth of the library was added after this comparison: most of its magnets, ordered alloys and semimetals, every crystal of over 24 atoms, and those with Pr, Nd or a noble gas. Eleven electron barriers with those metals, seven of them Cr's, were then 0.77 eV off, or 0.43 without Cr on BN, which was 2.2 eV too low. Three more were stopped unfinished.", "properties": {"electron barrier": {"bar": "missed, with an error in a change of substrate of 0.63 eV, against a bar of 0.40 and 1.31 for predicting no change", "least_change_taken_as_resolved": "0.65 eV"}, "hole barrier": {"bar": "missed, with an error in a change of substrate of 0.80 eV, against a bar of 0.40 and 1.71 for predicting no change", "least_change_taken_as_resolved": "0.8 eV"}}, "failed": {"a barrier's change between two metals on one substrate": "an error of 0.44 eV, against a bar of 0.40 and 0.38 for predicting no change", "work of separation": "an error in a change of 1.04 J/m², against a bar of 0.45 and 0.54 for predicting no change"}}, "known_limit": "Against measurements of liquid metals on crystals with a gap, this method's works of separation did worse than predicting no change. They are those of ideal, clean faces, and can be many times the measured ones, above all on diamond, SiC and nitrides.", "warnings": ["Nothing tests how far the two crystals would react in time, or whether this interface could be grown. Other faces, endings or oxygen contents can give very different values."], "caution": "Some of these results are doubtful; see the notes after them.", "substrate": {"formula": "CoSb3", "space_group": "Im-3", "lattice_lengths_A": [9.019, 9.019, 9.019], "face": "(110)", "cells_in_the_ending": 1, "outer_planes_before_relaxing": "Co, Sb₃ at 1.0 Å, Sb₂ at 2.1 Å (the cut goes through a plane of Co₂, and leaves it partly filled, with Co)", "on_the_relaxed_bare_face": "each element's outermost atom lies at a depth of 0.0 Å for Sb and 1.4 Å for Co", "hse06_gap_eV": 0.76, "r2scan_rvv10_gap_without_spin_orbit_coupling_eV": 0.49, "spin_orbit_coupling_included": true, "bare_ionisation_energy_eV": 4.65, "bare_electron_affinity_eV": 3.89}, "film": {"formula": "TiSb2", "space_group": "I4/mcm", "lattice_lengths_A": [6.677, 6.677, 5.785], "face": "(101)", "cells_in_the_ending": 1, "outer_planes_before_relaxing": "Sb, Ti at 0.4 Å, Sb at 0.9 Å, Sb at 2.2 Å", "on_the_relaxed_bare_face": "each element's outermost atom lies at a depth of 0.0 Å for Sb and 0.7 Å for Ti", "note": "The lattice lengths are the unstrained crystal's, and the bare levels the strained film's.", "bare_work_function_eV": 4.5}, "fit": "4 cells of TiSb₂(101) on 2 of CoSb₃(110), with [10-1] along [001], in 115.0 Å² and 200 atoms; the film is strained by +2.1% and −4.5% in the plane and +1.0% along its normal", "values": {"electron_barrier_eV": 0.64, "hole_barrier_eV": 0.12, "work_of_separation_J_per_m2": 1.25, "shortest_distance_across_A": 2.25, "interface_dipole_eV": -0.03}, "standard_errors": {"electron_barrier_eV": 0.2, "hole_barrier_eV": 0.2, "interface_dipole_eV": 0.2}, "definitions": {"electron_barrier_eV": "The substrate's conduction edge less the Fermi level.", "hole_barrier_eV": "The Fermi level less the substrate's valence edge.", "work_of_separation_J_per_m2": "The energy to part the interface into two relaxed slabs, with the film still strained.", "shortest_distance_across_A": "The shortest distance between an atom of the substrate and one of the film.", "interface_dipole_eV": "How far joining raises the film's levels against the substrate's, from where a common vacuum level puts them.", "standard_errors": "Rough allowances for tied endings, a field in a slab, charge in r²SCAN's bands or a semimetal's gap on the k-mesh. They aren't statistical, and leave out the method's own error."}, "search": ["the learned potential PET-MAD, with D3's dispersion, relaxed 64 placings of 2 pairs of endings, and has a work of separation of 1.82 J/m² for this one, against its own bare slabs", "CoSb₃ ends, before relaxing and in one cell of its face, in Co, Sb₃ at 1.0 Å, Sb₂ at 2.1 Å (the cut goes through a plane of Co₂, and leaves it partly filled, with Co)", "TiSb₂ ends, before relaxing and in one cell of its face, in Sb, Ti at 0.4 Å, Sb at 0.9 Å, Sb at 2.2 Å"], "other_endings": ["with CoSb₃ ending in CoSb, Sb₂ at 1.1 Å, Sb₃ at 2.1 Å (the cut goes through a plane of Co₂Sb₂, and leaves it partly filled, with CoSb), the search's own cells rank 0.05 J/m² behind in the same DFT, and that pair was taken no further"], "bonding": "shortest distance across 2.25 Å (Ti–Co, the film's atom first); contacts within 1.17 times their covalent radii and 0.7 Å of both atoms' shortest: Ti–Co 1.7 per nm² at 2.25–2.48 Å, Sb–Co 4.3 per nm² at 2.42–2.87 Å, Ti–Sb 4.3 per nm² at 2.73–3.27 Å, Sb–Sb 4.3 per nm² at 2.82–3.07 Å", "structure": {"cell_A": [[5.207, 7.364, 0.0], [-10.415, 7.364, 0.0], [0.0, 0.0, 51.2]], "symbols": "Co Sb Sb Sb Sb Sb Sb Co Co Sb Sb Sb Sb Sb Sb Co Co Sb Sb Sb Sb Sb Sb Co Co Sb Sb Sb Sb Sb Sb Co Co Sb Sb Sb Sb Sb Sb Co Co Sb Sb Sb Sb Sb Sb Co Co Sb Sb Sb Sb Sb Sb Co Co Sb Sb Sb Sb Sb Sb Co Co Sb Sb Sb Sb Sb Sb Co Co Sb Sb Sb Sb Sb Sb Co Co Sb Sb Sb Sb Sb Sb Co Co Sb Sb Sb Sb Sb Sb Co Co Sb Sb Sb Sb Sb Sb Co Co Sb Sb Sb Sb Sb Sb Co Co Sb Sb Sb Sb Sb Sb Co Co Sb Sb Sb Sb Sb Sb Co Sb Ti Sb Sb Ti Sb Sb Ti Sb Sb Ti Sb Sb Ti Sb Sb Ti Sb Sb Ti Sb Sb Ti Sb Sb Ti Sb Sb Ti Sb Sb Ti Sb Sb Ti Sb Sb Ti Sb Sb Ti Sb Sb Ti Sb Sb Ti Sb Sb Ti Sb Sb Ti Sb Sb Ti Sb Sb Ti Sb Sb Ti Sb Sb Ti Sb Sb Ti Sb Sb Ti Sb", "substrate_atoms": 128, "positions_from_the_learned_potential_A": [[-6.56, 7.43, 6.56], [-7.86, 9.31, 7.28], [-6.03, 11.58, 7.34], [0.07, 5.48, 7.34], [-5.14, 7.42, 8.46], [-3.62, 9.86, 8.45], [-1.63, 6.69, 9.36], [-6.48, 12.87, 9.46], [1.28, 1.85, 9.45], [1.73, 4.32, 9.5], [-5.28, 10.99, 10.58], [-6.93, 8.63, 10.52], [0.05, 5.49, 11.54], [0.03, 1.81, 11.63], [3.52, 6.73, 11.65], [-1.3, 3.68, 12.66], [-6.51, 7.36, 12.66], [-5.25, 12.92, 13.68], [-8.72, 8.0, 13.68], [-5.25, 9.23, 13.78], [0.04, 3.74, 14.79], [1.69, 6.08, 14.79], [-6.9, 10.4, 15.8], [1.3, 1.84, 15.85], [3.91, 5.52, 15.85], [-3.51, 8.01, 15.9], [-0.04, 7.31, 16.91], [-1.69, 4.97, 16.91], [-5.17, 9.18, 17.93], [2.64, 5.49, 18.03], [0.91, 3.04, 18.03], [-6.51, 7.36, 19.04], [-1.3, 3.68, 19.04], [-7.85, 9.24, 20.05], [-6.12, 11.69, 20.05], [-0.04, 5.55, 20.15], [-5.17, 7.42, 21.17], [-3.51, 9.76, 21.17], [-1.69, 6.72, 22.18], [3.91, 5.52, 22.23], [1.3, 1.84, 22.23], [1.69, 4.33, 22.28], [-5.25, 10.99, 23.29], [-6.9, 8.65, 23.29], [0.04, 5.5, 24.3], [0.04, 1.81, 24.4], [3.51, 6.72, 24.4], [-1.3, 3.68, 25.42], [-6.51, 7.36, 25.42], [-5.28, 12.9, 26.41], [-8.73, 7.96, 26.42], [-5.23, 9.23, 26.54], [0.05, 3.7, 27.54], [1.64, 6.08, 27.54], [-7.0, 10.41, 28.42], [-9.12, 9.15, 28.56], [3.85, 5.49, 28.58], [-3.51, 8.09, 28.73], [-0.04, 7.31, 29.65], [-1.64, 4.89, 29.66], [-5.09, 9.63, 30.67], [2.54, 5.17, 30.73], [0.98, 2.49, 30.95], [-1.33, 3.42, 31.64], [1.25, 7.43, 6.56], [-0.05, 9.31, 7.28], [-3.43, 4.22, 7.34], [-7.74, 5.48, 7.34], [2.67, 7.42, 8.46], [-1.02, 2.5, 8.45], [-9.44, 6.69, 9.36], [-3.87, 5.5, 9.46], [-1.32, 9.21, 9.45], [-6.08, 4.32, 9.5], [-2.68, 3.63, 10.58], [0.88, 8.63, 10.52], [-2.55, 12.85, 11.54], [-2.57, 9.17, 11.63], [-4.29, 6.73, 11.65], [-3.91, 11.05, 12.66], [1.3, 7.36, 12.66], [-2.64, 5.55, 13.68], [-0.91, 8.0, 13.68], [2.57, 9.23, 13.78], [-2.57, 11.1, 14.79], [-6.12, 6.08, 14.79], [0.91, 10.4, 15.8], [-1.3, 9.21, 15.85], [-3.91, 5.52, 15.85], [4.3, 8.01, 15.9], [-7.85, 7.31, 16.91], [-4.3, 12.33, 16.91], [-2.57, 1.81, 17.93], [-5.17, 5.49, 18.03], [-1.69, 10.41, 18.03], [1.3, 7.36, 19.04], [-3.91, 11.05, 19.04], [-0.04, 9.24, 20.05], [-3.51, 4.32, 20.05], [-2.64, 12.91, 20.15], [2.64, 7.42, 21.17], [-0.91, 2.4, 21.17], [-4.3, 14.09, 22.18], [-3.91, 5.52, 22.23], [-1.3, 9.21, 22.23], [-6.12, 4.33, 22.28], [-2.64, 3.62, 23.29], [0.91, 8.65, 23.29], [-7.77, 5.5, 24.3], [-2.57, 9.17, 24.4], [-4.3, 6.72, 24.4], [-3.91, 11.05, 25.42], [1.3, 7.36, 25.42], [-2.63, 5.58, 26.44], [-0.91, 8.01, 26.45], [2.57, 9.23, 26.52], [-2.55, 11.16, 27.51], [-6.08, 6.13, 27.61], [-4.33, 3.12, 28.45], [-1.3, 9.27, 28.59], [-3.85, 5.58, 28.64], [4.27, 7.97, 28.64], [-7.79, 7.4, 29.8], [-4.29, 12.49, 29.57], [2.39, 9.09, 30.6], [-4.64, 5.34, 31.01], [-1.68, 10.67, 30.67], [-3.84, 11.46, 31.82], [-1.01, 10.49, 44.64], [-3.39, 3.74, 44.01], [1.32, 8.27, 43.92], [-1.3, 7.96, 42.51], [-2.1, 5.19, 41.91], [-4.48, 3.58, 41.45], [1.43, 8.54, 40.16], [-0.95, 6.87, 39.72], [-1.7, 9.61, 39.28], [-4.21, 3.92, 37.94], [0.21, 8.51, 37.53], [-2.17, 6.81, 37.09], [-1.49, 9.94, 35.74], [-3.81, 2.75, 35.35], [0.53, 7.36, 34.95], [-1.97, 7.09, 33.38], [-2.81, 4.36, 32.99], [0.24, 9.67, 32.78], [4.2, 6.81, 44.64], [-8.6, 7.42, 44.01], [-3.89, 11.96, 43.92], [-6.5, 11.65, 42.51], [-7.3, 8.88, 41.91], [-9.69, 7.27, 41.45], [-3.78, 12.22, 40.16], [-6.16, 10.56, 39.72], [3.51, 5.92, 39.28], [-9.41, 7.6, 37.94], [-4.99, 12.17, 37.48], [-7.33, 10.5, 37.05], [3.78, 6.29, 35.71], [-9.05, 6.5, 35.32], [-4.61, 11.03, 34.48], [-7.21, 10.89, 33.31], [-7.97, 8.12, 32.9], [-4.99, 13.78, 32.51], [-6.22, 8.65, 44.64], [-3.39, 9.26, 44.01], [-3.89, 6.43, 43.92], [-6.5, 6.12, 42.51], [-2.1, 10.72, 41.91], [-4.48, 9.11, 41.45], [-3.78, 6.69, 40.16], [-6.16, 5.03, 39.72], [-6.91, 7.77, 39.28], [-4.21, 9.44, 37.94], [-5.01, 6.65, 37.49], [-2.19, 12.34, 37.08], [-6.67, 8.15, 35.64], [-3.85, 8.24, 35.3], [-4.7, 5.41, 34.93], [-7.35, 5.28, 33.5], [-2.59, 9.71, 33.1], [-5.19, 7.69, 32.71], [-1.01, 4.97, 44.64], [1.82, 5.58, 44.01], [1.32, 2.75, 43.92], [-1.3, 2.44, 42.51], [3.11, 7.04, 41.91], [0.72, 5.42, 41.45], [1.43, 3.01, 40.16], [-0.95, 1.35, 39.72], [-1.7, 4.08, 39.28], [1.0, 5.76, 37.94], [0.25, 2.97, 37.51], [3.06, 8.64, 37.1], [-1.45, 4.43, 35.73], [1.42, 4.63, 35.35], [0.68, 1.87, 34.86], [-1.77, 1.73, 33.54], [2.56, 6.39, 33.16], [0.11, 4.94, 32.88]], "relaxed_positions_A": [[-6.56, 7.43, 6.56], [-7.86, 9.31, 7.28], [-6.03, 11.58, 7.34], [0.07, 5.48, 7.34], [-5.14, 7.42, 8.46], [-3.62, 9.86, 8.45], [-1.63, 6.69, 9.36], [-6.48, 12.87, 9.46], [1.28, 1.85, 9.45], [1.73, 4.32, 9.5], [-5.28, 10.99, 10.58], [-6.93, 8.63, 10.52], [0.05, 5.49, 11.54], [0.03, 1.81, 11.63], [3.52, 6.73, 11.65], [-1.3, 3.68, 12.66], [-6.51, 7.36, 12.66], [-5.25, 12.92, 13.68], [-8.72, 8.0, 13.68], [-5.25, 9.23, 13.78], [0.04, 3.74, 14.79], [1.69, 6.08, 14.79], [-6.9, 10.4, 15.8], [1.3, 1.84, 15.85], [3.91, 5.52, 15.85], [-3.51, 8.01, 15.9], [-0.04, 7.31, 16.91], [-1.69, 4.97, 16.91], [-5.17, 9.18, 17.93], [2.64, 5.49, 18.03], [0.91, 3.04, 18.03], [-6.51, 7.36, 19.04], [-1.3, 3.68, 19.04], [-7.85, 9.24, 20.05], [-6.12, 11.69, 20.05], [-0.04, 5.55, 20.15], [-5.17, 7.42, 21.17], [-3.51, 9.76, 21.17], [-1.69, 6.72, 22.18], [3.91, 5.52, 22.23], [1.3, 1.84, 22.23], [1.69, 4.33, 22.28], [-5.25, 10.99, 23.29], [-6.9, 8.65, 23.29], [0.04, 5.5, 24.3], [0.04, 1.81, 24.4], [3.51, 6.72, 24.4], [-1.3, 3.68, 25.42], [-6.51, 7.36, 25.42], [-5.27, 12.91, 26.41], [-8.74, 7.95, 26.42], [-5.24, 9.23, 26.56], [0.06, 3.69, 27.53], [1.64, 6.06, 27.51], [-7.0, 10.42, 28.46], [-9.11, 9.14, 28.56], [3.86, 5.5, 28.57], [-3.5, 8.09, 28.74], [-0.05, 7.26, 29.61], [-1.61, 4.85, 29.64], [-5.03, 9.63, 30.68], [2.48, 5.27, 30.7], [0.97, 2.49, 30.96], [-1.33, 3.41, 31.65], [1.25, 7.43, 6.56], [-0.05, 9.31, 7.28], [-3.43, 4.22, 7.34], [-7.74, 5.48, 7.34], [2.67, 7.42, 8.46], [-1.02, 2.5, 8.45], [-9.44, 6.69, 9.36], [-3.87, 5.5, 9.46], [-1.32, 9.21, 9.45], [-6.08, 4.32, 9.5], [-2.68, 3.63, 10.58], [0.88, 8.63, 10.52], [-2.55, 12.85, 11.54], [-2.57, 9.17, 11.63], [-4.29, 6.73, 11.65], [-3.91, 11.05, 12.66], [1.3, 7.36, 12.66], [-2.64, 5.55, 13.68], [-0.91, 8.0, 13.68], [2.57, 9.23, 13.78], [-2.57, 11.1, 14.79], [-6.12, 6.08, 14.79], [0.91, 10.4, 15.8], [-1.3, 9.21, 15.85], [-3.91, 5.52, 15.85], [4.3, 8.01, 15.9], [-7.85, 7.31, 16.91], [-4.3, 12.33, 16.91], [-2.57, 1.81, 17.93], [-5.17, 5.49, 18.03], [-1.69, 10.41, 18.03], [1.3, 7.36, 19.04], [-3.91, 11.05, 19.04], [-0.04, 9.24, 20.05], [-3.51, 4.32, 20.05], [-2.64, 12.91, 20.15], [2.64, 7.42, 21.17], [-0.91, 2.4, 21.17], [-4.3, 14.09, 22.18], [-3.91, 5.52, 22.23], [-1.3, 9.21, 22.23], [-6.12, 4.33, 22.28], [-2.64, 3.62, 23.29], [0.91, 8.65, 23.29], [-7.77, 5.5, 24.3], [-2.57, 9.17, 24.4], [-4.3, 6.72, 24.4], [-3.91, 11.05, 25.42], [1.3, 7.36, 25.42], [-2.62, 5.58, 26.44], [-0.91, 8.01, 26.45], [2.56, 9.24, 26.52], [-2.53, 11.16, 27.5], [-6.07, 6.12, 27.6], [-4.33, 3.12, 28.45], [-1.3, 9.28, 28.6], [-3.84, 5.57, 28.65], [4.27, 7.96, 28.65], [-7.77, 7.38, 29.76], [-4.29, 12.51, 29.58], [2.37, 9.11, 30.61], [-4.55, 5.39, 31.05], [-1.64, 10.78, 30.67], [-3.78, 11.46, 31.81], [-0.98, 10.53, 44.66], [-3.36, 3.78, 44.03], [1.34, 8.32, 43.94], [-1.27, 8.01, 42.53], [-2.07, 5.24, 41.92], [-4.46, 3.63, 41.46], [1.45, 8.58, 40.17], [-0.92, 6.92, 39.73], [-1.67, 9.65, 39.3], [-4.18, 3.96, 37.95], [0.23, 8.53, 37.55], [-2.14, 6.84, 37.09], [-1.5, 9.92, 35.75], [-3.85, 2.72, 35.34], [0.51, 7.33, 34.96], [-2.03, 7.08, 33.38], [-2.82, 4.33, 33.05], [0.24, 9.69, 32.74], [4.23, 6.85, 44.66], [-8.57, 7.46, 44.03], [-3.86, 12.0, 43.94], [-6.48, 11.69, 42.53], [-7.28, 8.92, 41.92], [-9.66, 7.31, 41.46], [-3.75, 12.26, 40.17], [-6.13, 10.6, 39.73], [3.53, 5.97, 39.3], [-9.39, 7.64, 37.95], [-4.97, 12.17, 37.52], [-7.32, 10.51, 37.08], [3.77, 6.27, 35.76], [-9.09, 6.49, 35.36], [-4.64, 11.03, 34.52], [-7.26, 10.83, 33.39], [-8.05, 8.08, 32.94], [-5.02, 13.74, 32.53], [-6.19, 8.69, 44.66], [-3.36, 9.3, 44.03], [-3.86, 6.48, 43.94], [-6.48, 6.17, 42.53], [-2.07, 10.76, 41.92], [-4.46, 9.15, 41.46], [-3.75, 6.74, 40.17], [-6.13, 5.08, 39.73], [-6.88, 7.81, 39.3], [-4.18, 9.48, 37.95], [-4.98, 6.66, 37.53], [-2.16, 12.34, 37.09], [-6.7, 8.11, 35.72], [-3.9, 8.24, 35.29], [-4.7, 5.42, 34.97], [-7.35, 5.23, 33.58], [-2.6, 9.72, 33.14], [-5.29, 7.7, 32.71], [-0.98, 5.01, 44.66], [1.84, 5.62, 44.03], [1.34, 2.79, 43.94], [-1.27, 2.48, 42.53], [3.14, 7.08, 41.92], [0.75, 5.47, 41.46], [1.45, 3.06, 40.17], [-0.92, 1.39, 39.73], [-1.67, 4.13, 39.3], [1.03, 5.8, 37.95], [0.25, 2.99, 37.55], [3.07, 8.67, 37.11], [-1.46, 4.42, 35.75], [1.41, 4.61, 35.39], [0.64, 1.89, 34.9], [-1.77, 1.7, 33.49], [2.59, 6.31, 33.22], [0.12, 4.89, 32.89]], "largest_force_eV_per_A": 0.024}, "notes_on_the_results": {"warnings": ["Alone, the slab of CoSb₃ has states deep in its gap, as a face that isn't fully reconstructed does. Its bare levels, the dipole and the work may therefore be far from a real surface's, and so may the line-up where the crystals hardly bond.", "The Fermi level has reached r²SCAN's own valence band, whose carriers hold it back, so the barriers are less sure. The edges are read just behind the relaxed atoms.", "Alone, the slab of CoSb₃ has rearranged, moving an atom of Co by 2.3 Å. Its bare levels are that slab's, and the work is measured against it.", "The method joins the film to the table's slab again only where under 0.5 J/m² of work is left, so this joined cell is the search's own, and may not be the lowest. A lower one would have a higher work, and could have another line-up and dipole.", "The comparison with measurements had each search's own bare slabs and joined cell, so it doesn't test a work that is found this way.", "The comparison with measurements had no search of the whole zone, and took every spin–orbit shift from r²SCAN, so it doesn't test how the edges of CoSb₃ are found here."]}, "run_times": ["structure search with the learned potential PET-MAD and D3 (200 atoms): 514 s on 16 vCPUs (AMD EPYC).", "r²SCAN+rVV10 potentials and edges of a bulk crystal in our DFT code (16 atoms): 6 s on 16 vCPUs (AMD EPYC).", "HSE06 band edges of a bulk crystal in our DFT code (16 atoms): 13 s on 16 vCPUs (AMD EPYC).", "r²SCAN+rVV10 relaxation of a slab in our DFT code, 5 runs (72 to 200 atoms): 154 to 1,314 s each on 16 vCPUs (Intel Xeon).", "r²SCAN+rVV10 single point of a slab in our DFT code, 2 runs (200 atoms): 428 to 508 s each on 60 vCPUs (AMD EPYC).", "r²SCAN+rVV10 single point of a slab in our DFT code, 3 runs (72 to 128 atoms): 213 to 833 s each on 16 vCPUs (Intel Xeon).", "r²SCAN+rVV10 single point of the table's slab in our DFT code (128 atoms): 1,152 s on 16 vCPUs (Intel Xeon).", "HSE06 band edges of CoSb₃, at listed points and over the zone, in our DFT code (16 atoms): 22 s on 16 vCPUs (Intel Xeon)."]}